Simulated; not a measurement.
{"material": "Pm-3m SrTiO₃(100) on Fm-3m MgSe(100)", "family": "junctions of semiconductors and insulators", "design": {"substrate": "MgSe", "film": "SrTiO3", "fit": 1}, "method": "One abrupt interface between two stoichiometric slabs in vacuum, at 0 K, with the film strained to the substrate. Indices are on the axes of each space group's standard setting. Each crystal was relaxed beforehand in r²SCAN+rVV10 in VASP. The learned potential PET-MAD ranked its faces and endings, and with D3 chose the arrangement, and but for magnetic metals and some other magnets set the film's thinning and inner displacements and each slab's far face, which DFT holds as they are. r²SCAN+rVV10 in our DFT code (PAW, 480 eV, dipole correction) relaxed up to 6 Å on each side of the interface, and the same atoms of each slab alone, for up to three pairs of endings. The values are those of the pair with the highest work of separation less the cost of its two cuts, which is the potential's less what the bare slabs gain in DFT. Band edges are those of the unstrained bulk crystals in HSE06, plus any spin–orbit shift from r²SCAN in VASP, lined up by the atoms' potentials in each slab's middle, and followed to the interface along any field there.", "check_against_measurements": {"summary": "The valence offsets were compared with published measurements on 103 pairs, whatever face was measured, and the conduction offsets on 40, many of them derived from measured gaps. They were 0.91 and 0.93 eV off (root mean square). Half of the valence offsets were within 0.38 eV, but 19 missed by over 1 eV, and the worst by 3.9 eV. Sorted afterwards, those with a face that is said to be made neutral by a partly filled plane, or with a warning of a field, did no better than predicting no change, and those with a gap of over 6 eV were about 1.2 eV off. The work and the dipole are unchecked. About a fifth of the library was added after this comparison: most of its magnets, ordered alloys and semimetals, every crystal of over 24 atoms, and those with Pr, Nd or a noble gas.", "properties": {"valence offset": {"bar": "missed, with a mean error in a change of 0.92 eV, against a bar of 0.35 and 1.76 for predicting no change", "least_change_taken_as_resolved": "0.95 eV"}, "conduction offset": {"bar": "missed, with a mean error in a change of 0.70 eV, against a bar of 0.35 and 1.42 for predicting no change", "least_change_taken_as_resolved": "0.95 eV"}}}, "known_limit": "Our DFT code often warns that a k-mesh, which is shifted off Γ, lacks the crystal's symmetry. For 107 bulk crystals with that warning, the HSE06 gaps were within 0.1 eV of VASP's. Its effect on the slabs is untested.", "warnings": ["Nothing tests how far the two crystals would react in time, or whether this interface could be grown. Other faces, endings or oxygen contents can give very different values."], "substrate": {"formula": "MgSe", "space_group": "Fm-3m", "lattice_lengths_A": [5.451, 5.451, 5.451], "face": "(100)", "cells_in_the_ending": 1, "outer_planes_before_relaxing": "MgSe, MgSe at 2.7 Å", "on_the_relaxed_bare_face": "each element's outermost atom lies at a depth of 0.0 Å for Se and 0.2 Å for Mg", "hse06_gap_eV": 2.54, "r2scan_rvv10_gap_without_spin_orbit_coupling_eV": 2.47, "spin_orbit_coupling_included": true, "bare_ionisation_energy_eV": 5.51, "bare_electron_affinity_eV": 2.98}, "film": {"formula": "SrTiO3", "space_group": "Pm-3m", "lattice_lengths_A": [3.902, 3.902, 3.902], "face": "(100)", "cells_in_the_ending": 1, "outer_planes_before_relaxing": "SrO, TiO₂ at 2.0 Å", "on_the_relaxed_bare_face": "each element's outermost atom lies at a depth of 0.0 Å for O, 0.2 Å for Sr and 1.9 Å for Ti", "note": "The lattice lengths are the unstrained crystal's, and the bare levels the strained film's.", "hse06_gap_eV": 3.34, "r2scan_rvv10_gap_without_spin_orbit_coupling_eV": 2.27, "spin_orbit_coupling_included": true, "bare_ionisation_energy_eV": 4.54, "bare_electron_affinity_eV": 1.21}, "fit": "1 cell of SrTiO₃(100) on 1 of MgSe(100), with [001] along [011], in 14.9 Å² and 39 atoms; the film is strained by −1.2% and −1.2% in the plane and +1.0% along its normal", "values": {"valence_offset_eV": -2.48, "conduction_offset_eV": -1.69, "work_of_separation_J_per_m2": 1.23, "shortest_distance_across_A": 2.22, "interface_dipole_eV": -3.46, "alignment": "staggered (type II), with the lower conduction edge in SrTiO₃ and the higher valence edge in MgSe"}, "standard_errors": {}, "definitions": {"valence_offset_eV": "The film's valence edge less the substrate's.", "conduction_offset_eV": "The film's conduction edge less the substrate's.", "work_of_separation_J_per_m2": "The energy to part the interface into two relaxed slabs, with the film still strained.", "shortest_distance_across_A": "The shortest distance between an atom of the substrate and one of the film.", "interface_dipole_eV": "How far joining raises the film's levels against the substrate's, from where a common vacuum level puts them."}, "search": ["the learned potential PET-MAD, with D3's dispersion, relaxed 32 placings of 2 pairs of endings, and has a work of separation of 1.33 J/m² for this one", "MgSe ends, before relaxing and in one cell of its face, in MgSe, MgSe at 2.7 Å", "SrTiO₃ ends, before relaxing and in one cell of its face, in SrO, TiO₂ at 2.0 Å"], "other_endings": ["in the same DFT with SrTiO₃ ending in TiO₂, SrO at 2.0 Å, which ranks 0.30 J/m² behind: valence offset −2.06 eV, conduction offset −1.26 eV, dipole −0.43 eV and work of separation 0.93 J/m², with a bare ionisation energy of 7.15 eV for SrTiO₃ and O–Mg nearest across (its joined cell's furthest atom, of O, moved 0.35 Å)"], "bonding": "shortest distance across 2.22 Å (O–Mg, the film's atom first); contacts within 1.17 times their covalent radii and 0.7 Å of both atoms' shortest: O–Mg 6.7 per nm² at 2.22 Å, Sr–Se 6.7 per nm² at 2.86 Å", "structure": {"cell_A": [[3.854, 0.0, 0.0], [0.0, 3.854, 0.0], [0.0, 0.0, 50.4]], "symbols": "Mg Se Mg Se Mg Se Mg Se Mg Se Mg Se Mg Se Ti O O Sr O Ti O O Sr O Ti O O Sr O Ti O O Sr O Ti O O Sr O", "substrate_atoms": 14, "positions_from_the_learned_potential_A": [[0.01, 3.85, 7.11], [1.93, 1.92, 6.9], [1.93, 1.93, 9.64], [3.85, 3.85, 9.74], [0.0, 3.85, 12.43], [1.93, 1.93, 12.43], [1.93, 1.93, 15.16], [0.0, 3.85, 15.16], [0.0, 3.85, 17.88], [1.93, 1.93, 17.88], [1.93, 1.93, 20.56], [0.0, 0.0, 20.61], [0.0, 0.01, 23.65], [1.93, 1.93, 23.22], [3.83, 0.01, 43.4], [0.03, 1.93, 43.5], [1.95, 0.0, 43.5], [1.92, 1.94, 41.65], [0.01, 0.01, 41.55], [3.84, 0.01, 39.57], [0.01, 1.93, 39.59], [1.93, 0.0, 39.59], [1.93, 1.94, 37.64], [0.0, 0.01, 37.64], [0.0, 0.01, 35.67], [0.0, 1.94, 35.67], [1.93, 0.01, 35.67], [1.93, 1.94, 33.7], [0.0, 0.01, 33.7], [0.0, 0.01, 31.73], [0.0, 1.94, 31.73], [1.93, 0.01, 31.73], [1.92, 1.93, 29.82], [0.0, 0.01, 29.76], [3.85, 0.01, 27.78], [0.0, 1.93, 27.82], [1.93, 0.01, 27.82], [1.92, 1.94, 26.09], [0.0, 0.01, 25.79]], "relaxed_positions_A": [[0.01, 3.85, 7.11], [1.93, 1.92, 6.9], [1.93, 1.93, 9.64], [3.85, 3.85, 9.74], [0.0, 3.85, 12.43], [1.93, 1.93, 12.43], [1.93, 1.93, 15.16], [0.0, 3.85, 15.16], [0.0, 3.85, 17.88], [1.93, 1.93, 17.88], [1.93, 1.93, 20.56], [0.0, 0.0, 20.65], [-0.0, 0.0, 23.6], [1.93, 1.93, 23.25], [3.83, 0.01, 43.43], [0.03, 1.92, 43.53], [1.95, -0.0, 43.53], [1.92, 1.93, 41.67], [0.01, 0.0, 41.58], [3.84, 0.01, 39.6], [0.01, 1.93, 39.61], [1.93, -0.0, 39.61], [1.93, 1.93, 37.66], [-0.0, 0.0, 37.66], [-0.0, 0.0, 35.69], [-0.0, 1.93, 35.69], [1.93, 0.0, 35.69], [1.93, 1.93, 33.72], [-0.0, 0.0, 33.72], [-0.0, 0.0, 31.75], [-0.0, 1.93, 31.75], [1.93, 0.0, 31.75], [1.93, 1.93, 29.83], [-0.0, 0.0, 29.79], [3.85, 0.0, 27.79], [-0.0, 1.93, 27.85], [1.93, 0.0, 27.85], [1.93, 1.93, 26.1], [-0.0, 0.0, 25.82]], "largest_force_eV_per_A": 0.009}, "run_times": ["structure search with the learned potential PET-MAD and D3 (39 atoms): 125 s on 16 vCPUs (AMD EPYC).", "r²SCAN+rVV10 potentials and edges of a bulk crystal in our DFT code, 2 runs (2 to 5 atoms): 4 to 5 s each on 16 vCPUs (AMD EPYC).", "HSE06 band edges of a bulk crystal in our DFT code, 2 runs (2 to 5 atoms): 5 to 6 s each on 16 vCPUs (AMD EPYC, Intel Xeon).", "r²SCAN+rVV10 relaxation of a slab in our DFT code, 5 runs (14 to 39 atoms): 21 to 110 s each on 16 vCPUs (AMD EPYC).", "r²SCAN+rVV10 single point of a slab in our DFT code, 5 runs (14 to 39 atoms): 10 to 37 s each on 16 vCPUs (AMD EPYC)."]}